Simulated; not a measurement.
{"series": "Adsorption of the methylsilanes on fluorinated rutile TiO₂(110), with 5.2 terminal F and 5.2 bridging F per nm²", "what_changes": "the number of methyl groups", "about": "These values are gathered from the members' own records, and the series may have further members that aren't given here. A pair of members is compared in the methods that have both. The methods disagree on it if two put it in opposite orders, each by more than any stated margin, and it's otherwise too close to tell if one is within that margin. Signs are counted likewise. A percentage is null where the mean size is within the margin. Agreement between methods doesn't show that they're right.", "quantities": [{"quantity": "adsorption energy, in eV", "methods_and_checks": ["Plane-wave PAW DFT, with one adsorbate in a periodic slab's cell. A learned potential proposed the poses, r²SCAN+rVV10 relaxed the best, and the other functionals took its lowest structure, which they relaxed again on metals and left as it was elsewhere, so another form may be lower in them. Each value is for the lowest structure found in which the adsorbate stays whole, counted from the clean slab and the free adsorbate, and is negative for binding. A member that reacted in every start, or in effect in its lowest structure, is missing. Reactions weren't searched for and no barrier was calculated, so a member with no remark on a lower product may be only metastable too. Members can also differ in their cell, as each one's coverage shows, and unlike surfaces in their slab's thickness and in how fully they're ended."], "members": [{"member": "SiH4", "note": "0.9 per nm²; no bond to the surface; counted from a metastable form of the clean slab; the search also met a lower product of a reaction, at -2.32 eV in r²SCAN+rVV10; that product may have a partly filled band, so its energy may depend more than usual on the coverage; its class is unchecked against measurements; its own record has a doubt", "r²SCAN+rVV10": -0.18, "rev-vdW-DF2": -0.15, "RPBE-D3": -0.19, "HSE06-D3": -0.26, "ωB97M-V": -0.2}, {"member": "SiHMe3", "note": "0.9 per nm²; no bond to the surface; counted from a metastable form of the clean slab; the search also met a lower product of a reaction, at -3.32 eV in r²SCAN+rVV10; that product may have a partly filled band, so its energy may depend more than usual on the coverage; its class is unchecked against measurements; its own record has a doubt", "r²SCAN+rVV10": -0.34, "rev-vdW-DF2": -0.27, "RPBE-D3": -0.36, "HSE06-D3": -0.44, "ωB97M-V": -0.36}, {"member": "SiMe4", "note": "0.9 per nm²; no bond to the surface; counted from a metastable form of the clean slab; its class is unchecked against measurements", "r²SCAN+rVV10": -0.36, "rev-vdW-DF2": -0.28, "RPBE-D3": -0.38, "HSE06-D3": -0.46, "ωB97M-V": -0.38}], "agreement": {"margin": 0.05, "all methods": {"on_each_member's_sign": {"agree": 3, "disagree": 0}, "on_each_pair's_order": {"agree": 2, "disagree": 0, "too_close_to_tell": 1}}, "rev-vdW-DF2 against r²SCAN+rVV10": {"on_each_member's_sign": {"agree": 3, "disagree": 0}, "on_each_pair's_order": {"agree": 2, "disagree": 0, "too_close_to_tell": 1}, "mean_difference": 0.06, "mean_absolute_difference_as_percent_of_the_mean_size": 20.5, "mean_absolute_difference_in_changes_between_members_as_percent_of_their_mean_size": 27.8}, "RPBE-D3 against r²SCAN+rVV10": {"on_each_member's_sign": {"agree": 3, "disagree": 0}, "on_each_pair's_order": {"agree": 2, "disagree": 0, "too_close_to_tell": 1}, "mean_difference": -0.0167, "mean_absolute_difference_as_percent_of_the_mean_size": 5.7, "mean_absolute_difference_in_changes_between_members_as_percent_of_their_mean_size": 5.6}, "HSE06-D3 against r²SCAN+rVV10": {"on_each_member's_sign": {"agree": 3, "disagree": 0}, "on_each_pair's_order": {"agree": 2, "disagree": 0, "too_close_to_tell": 1}, "mean_difference": -0.0933, "mean_absolute_difference_as_percent_of_the_mean_size": 31.8, "mean_absolute_difference_in_changes_between_members_as_percent_of_their_mean_size": 11.1}, "ωB97M-V against r²SCAN+rVV10": {"on_each_member's_sign": {"agree": 3, "disagree": 0}, "on_each_pair's_order": {"agree": 2, "disagree": 0, "too_close_to_tell": 1}, "mean_difference": -0.02, "mean_absolute_difference_as_percent_of_the_mean_size": 6.8, "mean_absolute_difference_in_changes_between_members_as_percent_of_their_mean_size": 0.0}}}]}